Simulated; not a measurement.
{"material": "Fm-3m HoAs(100) on Fm-3m LaAs(100)", "family": "metals on semiconductors and insulators", "design": {"substrate": "LaAs", "film": "HoAs", "fit": 1}, "method": "Our DFT code. r²SCAN+rVV10 with PAW at 480 eV and a dipole correction, on two stoichiometric slabs that meet at one interface, in vacuum. A metal's slab is about 12 Å thick, and another's about 18 to 22 Å, or less in the densest crystals. The learned potential PET-MAD, with D3, thins the strained film, relaxes each slab's far face, and searches the placings of a few stored endings. It moves a magnetic metal, and some other magnets, only as a whole, and those thin as a usual metal does. For up to three pairs of endings, DFT then relaxes up to 6 Å on each side of the interface, with the rest of the film rigid, and the same atoms of each slab alone. The values are those of the pair with the highest work of separation less the cost of its two cuts, which is the potential's less what the bare slabs gain in DFT. Band edges are the unstrained bulk crystals' in HSE06, plus spin–orbit shifts from r²SCAN in VASP where an element is as heavy as Cu (in a magnet, only with Se, Br, Te or I). They are lined up by the atoms' potentials in each slab's middle, and followed to the interface along any field there. Where a metal's carriers enter r²SCAN's own bands, they are read just behind the relaxed atoms. The crystals were relaxed once beforehand in VASP's r²SCAN+rVV10, and PET-MAD ranked their faces.", "check_against_measurements": {"summary": "The barriers were compared with published measurements on 249 pairs, whatever face was measured and with a pair's two barriers related by its measured gap, and were 0.45 eV off for electrons and 0.53 for holes (root mean square), with the largest misses on wide gaps. Their differences between two substrates under one metal beat predicting none, though for electrons only narrowly without the gaps of over 5 eV, but those between two metals on one substrate didn't: they were 0.44 eV off against 0.38, though 70% of those measured at 0.2 eV or more had the right sign. The works were compared with those of 62 pairs, mostly from liquid drops on ceramics or glass and then raised by 28% (the median by which the solid metals' calculated surface energies exceed their liquids' measured surface tensions), and were 0.76 J/m² too high on average, most of all on nitrides, SiC and diamond, and their differences were worse than predicting none (1.04 against 0.54 J/m²). The dipole is unchecked. Where two metals' barriers were calculated to differ by 0.65 eV or more, the measured difference was typically a third of that, so a ranking of metals is the calculation's, and may not hold in real contacts. The 25 electron barriers that were calculated at 0.6 eV or less, with 1.5 eV or more for holes, were 0.5 eV too low on average. About a fifth of the library was added after this comparison: most of its magnets, ordered alloys and semimetals, every crystal of over 24 atoms, and those with Pr, Nd or a noble gas. Eleven electron barriers with those metals, seven of them Cr's, were then 0.77 eV off, or 0.43 without Cr on BN, which was 2.2 eV too low. Three more were stopped unfinished.", "properties": {"electron barrier": {"bar": "missed, with an error in a change of substrate of 0.63 eV, against a bar of 0.40 and 1.31 for predicting no change", "least_change_taken_as_resolved": "0.65 eV"}, "hole barrier": {"bar": "missed, with an error in a change of substrate of 0.80 eV, against a bar of 0.40 and 1.71 for predicting no change", "least_change_taken_as_resolved": "0.8 eV"}}, "failed": {"a barrier's change between two metals on one substrate": "an error of 0.44 eV, against a bar of 0.40 and 0.38 for predicting no change", "work of separation": "an error in a change of 1.04 J/m², against a bar of 0.45 and 0.54 for predicting no change"}}, "known_limit": "Against measurements of liquid metals on crystals with a gap, this method's works of separation did worse than predicting no change. They are those of ideal, clean faces, and can be many times the measured ones, above all on diamond, SiC and nitrides. Where our DFT code holds a lanthanide's 4f shell in the core, it uses pslibrary's PAW files with an added f projector. That projector was set by agreement with VASP, so a repeat in VASP isn't wholly independent. Our DFT code often warns that a k-mesh, which is shifted off Γ, lacks the crystal's symmetry. For 107 bulk crystals with that warning, the HSE06 gaps were within 0.1 eV of VASP's. Its effect on the slabs is untested.", "no_result": "LaAs has no gap in HSE06 with spin–orbit coupling.", "run_times": ["structure search with the learned potential PET-MAD and D3 (200 atoms): 175 s on 16 vCPUs (AMD EPYC).", "r²SCAN+rVV10 potentials and edges of a bulk crystal in our DFT code (2 atoms): 5 s on 16 vCPUs (AMD EPYC).", "HSE06 band edges of a bulk crystal in our DFT code (2 atoms): 5 s on 16 vCPUs (AMD EPYC)."]}